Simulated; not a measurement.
{"series": "Paramagnetic pairs with Sn on a site of In in bixbyite In₂O₃, at the charge +1", "what_changes": "its partner (a small v is a vacancy)", "about": "These values are gathered from the members' own records, and the series may have further members that aren't given here. A pair of members is compared in the methods that have both. The methods disagree on it if two put it in opposite orders, each by more than any stated margin, and it's otherwise too close to tell if one is within that margin. Signs are counted likewise. A percentage is null where the mean size is within the margin. Agreement between methods doesn't show that they're right.", "quantities": [{"quantity": "the principal hyperfine coupling of ¹¹⁵In, for the shell and along the axis where it's largest in HSE06, in MHz", "methods_and_checks": ["These are calculated by DFT in VASP, in HSE06, a dielectric-dependent PBE0, r²SCAN and PBEsol, all at HSE06's static structure, with no spin–orbit coupling. Even in the hybrids, a small isotropic part can be off by tens of per cent or more for that reason, as each record's tests on radicals show. Each cell has one k-point. For the same spin density a coupling goes as 1/S. Against measured couplings, HSE06's median error in size was 7% for nuclei other than transition-metal guests' own, which passed our check, and 39% for those, which missed it: d³ and d⁵ ions were too small, and the d⁷ and d⁸ ions of Co, Ni and Cu too large."], "members": [{"member": "Mg_In, S = 1/2", "note": "on site 1 of In's 2 kinds (6 O at a mean 2.18 Å in the crystal) and site 2 of In's 2 kinds (6 O at a mean 2.19 Å in the crystal)", "HSE06": -187.0, "DD-PBE0": -183.0, "r²SCAN": -179.0, "PBEsol": -115.0}, {"member": "N_O, S = 1/2", "note": "on site 1 of In's 2 kinds (6 O at a mean 2.18 Å in the crystal)", "HSE06": -223.0, "DD-PBE0": -221.0, "r²SCAN": -254.0, "PBEsol": -169.0}, {"member": "Zn_In, S = 1/2", "note": "on site 2 of In's 2 kinds (6 O at a mean 2.19 Å in the crystal) and site 2 of In's 2 kinds (6 O at a mean 2.19 Å in the crystal); perhaps not the lowest state", "HSE06": -125.0, "DD-PBE0": -124.0, "r²SCAN": -125.0, "PBEsol": -111.0}], "agreement": {"margin": 1.0, "all methods": {"on_each_member's_sign": {"agree": 3, "disagree": 0}, "on_each_pair's_order": {"agree": 3, "disagree": 0}}, "DD-PBE0 against HSE06": {"on_each_member's_sign": {"agree": 3, "disagree": 0}, "on_each_pair's_order": {"agree": 3, "disagree": 0}, "mean_difference": 2.33, "mean_absolute_difference_as_percent_of_the_mean_size": 1.3, "mean_absolute_difference_in_changes_between_members_as_percent_of_their_mean_size": 3.1}, "r²SCAN against HSE06": {"on_each_member's_sign": {"agree": 3, "disagree": 0}, "on_each_pair's_order": {"agree": 3, "disagree": 0}, "mean_difference": -7.67, "mean_absolute_difference_as_percent_of_the_mean_size": 7.3, "mean_absolute_difference_in_changes_between_members_as_percent_of_their_mean_size": 39.8}, "PBEsol against HSE06": {"on_each_member's_sign": {"agree": 3, "disagree": 0}, "on_each_pair's_order": {"agree": 3, "disagree": 0}, "mean_difference": 46.7, "mean_absolute_difference_as_percent_of_the_mean_size": 26.2, "mean_absolute_difference_in_changes_between_members_as_percent_of_their_mean_size": 59.2}}}, {"quantity": "the principal hyperfine coupling of ¹⁷O, for the shell and along the axis where it's largest in HSE06, in MHz", "methods_and_checks": ["These are calculated by DFT in VASP, in HSE06, a dielectric-dependent PBE0, r²SCAN and PBEsol, all at HSE06's static structure, with no spin–orbit coupling. Even in the hybrids, a small isotropic part can be off by tens of per cent or more for that reason, as each record's tests on radicals show. Each cell has one k-point. For the same spin density a coupling goes as 1/S. Against measured couplings, HSE06's median error in size was 7% for nuclei other than transition-metal guests' own, which passed our check, and 39% for those, which missed it: d³ and d⁵ ions were too small, and the d⁷ and d⁸ ions of Co, Ni and Cu too large."], "members": [{"member": "Mg_In, S = 1/2", "note": "on site 1 of In's 2 kinds (6 O at a mean 2.18 Å in the crystal) and site 2 of In's 2 kinds (6 O at a mean 2.19 Å in the crystal)", "HSE06": -276.0, "DD-PBE0": -272.0, "r²SCAN": -283.0, "PBEsol": -184.0}, {"member": "N_O, S = 1/2", "note": "on site 1 of In's 2 kinds (6 O at a mean 2.18 Å in the crystal)", "HSE06": -28.4, "DD-PBE0": -28.3, "r²SCAN": -33.9, "PBEsol": -32.7}, {"member": "Zn_In, S = 1/2", "note": "on site 2 of In's 2 kinds (6 O at a mean 2.19 Å in the crystal) and site 2 of In's 2 kinds (6 O at a mean 2.19 Å in the crystal); perhaps not the lowest state", "HSE06": -291.0, "DD-PBE0": -287.0, "r²SCAN": -297.0, "PBEsol": -187.0}], "agreement": {"margin": 1.0, "all methods": {"on_each_member's_sign": {"agree": 3, "disagree": 0}, "on_each_pair's_order": {"agree": 3, "disagree": 0}}, "DD-PBE0 against HSE06": {"on_each_member's_sign": {"agree": 3, "disagree": 0}, "on_each_pair's_order": {"agree": 3, "disagree": 0}, "mean_difference": 2.7, "mean_absolute_difference_as_percent_of_the_mean_size": 1.4, "mean_absolute_difference_in_changes_between_members_as_percent_of_their_mean_size": 1.5}, "r²SCAN against HSE06": {"on_each_member's_sign": {"agree": 3, "disagree": 0}, "on_each_pair's_order": {"agree": 3, "disagree": 0}, "mean_difference": -6.17, "mean_absolute_difference_as_percent_of_the_mean_size": 3.1, "mean_absolute_difference_in_changes_between_members_as_percent_of_their_mean_size": 0.6}, "PBEsol against HSE06": {"on_each_member's_sign": {"agree": 3, "disagree": 0}, "on_each_pair's_order": {"agree": 3, "disagree": 0}, "mean_difference": 63.9, "mean_absolute_difference_as_percent_of_the_mean_size": 33.6, "mean_absolute_difference_in_changes_between_members_as_percent_of_their_mean_size": 41.2}}}]}